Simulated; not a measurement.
{"series": "Adsorption of ethyl compounds, EtX, on fluorinated α-Al₂O₃(0001), with 15.3 bridging F per nm²", "what_changes": "the head group X", "about": "These values are gathered from the members' own records, and the series may have further members that aren't given here. A pair of members is compared in the methods that have both. The methods disagree on it if two put it in opposite orders, each by more than any stated margin, and it's otherwise too close to tell if one is within that margin. Signs are counted likewise. A percentage is null where the mean size is within the margin. Agreement between methods doesn't show that they're right.", "quantities": [{"quantity": "adsorption energy, in eV", "methods_and_checks": ["Plane-wave PAW DFT, with one adsorbate in a periodic slab's cell. A learned potential proposed the poses, r²SCAN+rVV10 relaxed the best, and the other functionals took its lowest structure, which they relaxed again on metals and left as it was elsewhere, so another form may be lower in them. Each value is for the lowest structure found in which the adsorbate stays whole, counted from the clean slab and the free adsorbate, and is negative for binding. A member that reacted in every start, or in effect in its lowest structure, is missing. Reactions weren't searched for and no barrier was calculated, so a member with no remark on a lower product may be only metastable too. Members can also differ in their cell, as each one's coverage shows, and unlike surfaces in their slab's thickness and in how fully they're ended."], "members": [{"member": "C2H6", "note": "0.7 per nm²; no bond to the surface; its class is unchecked against measurements", "r²SCAN+rVV10": -0.17, "rev-vdW-DF2": -0.15, "RPBE-D3": -0.19, "HSE06-D3": -0.21, "ωB97M-V": -0.18}, {"member": "EtNH2", "note": "0.7 per nm²; no bond to the surface; its class is unchecked against measurements", "r²SCAN+rVV10": -0.32, "rev-vdW-DF2": -0.26, "RPBE-D3": -0.27, "HSE06-D3": -0.33, "ωB97M-V": -0.34}, {"member": "EtOH", "note": "0.7 per nm²; no bond to the surface; its class is unchecked against measurements", "r²SCAN+rVV10": -0.29, "rev-vdW-DF2": -0.23, "RPBE-D3": -0.25, "HSE06-D3": -0.29, "ωB97M-V": -0.29}, {"member": "EtSH", "note": "0.7 per nm²; no bond to the surface; its class is unchecked against measurements", "r²SCAN+rVV10": -0.28, "rev-vdW-DF2": -0.25, "RPBE-D3": -0.3, "HSE06-D3": -0.35, "ωB97M-V": -0.3}, {"member": "EtCOOH", "note": "0.7 per nm²; no bond to the surface; its class is unchecked against measurements", "r²SCAN+rVV10": -0.37, "rev-vdW-DF2": -0.29, "RPBE-D3": -0.31, "HSE06-D3": -0.38, "ωB97M-V": -0.38}], "agreement": {"margin": 0.05, "all methods": {"on_each_member's_sign": {"agree": 5, "disagree": 0}, "on_each_pair's_order": {"agree": 5, "disagree": 0, "too_close_to_tell": 5}}, "rev-vdW-DF2 against r²SCAN+rVV10": {"on_each_member's_sign": {"agree": 5, "disagree": 0}, "on_each_pair's_order": {"agree": 5, "disagree": 0, "too_close_to_tell": 5}, "mean_difference": 0.05, "mean_absolute_difference_as_percent_of_the_mean_size": 17.5, "mean_absolute_difference_in_changes_between_members_as_percent_of_their_mean_size": 34.1}, "RPBE-D3 against r²SCAN+rVV10": {"on_each_member's_sign": {"agree": 5, "disagree": 0}, "on_each_pair's_order": {"agree": 5, "disagree": 0, "too_close_to_tell": 5}, "mean_difference": 0.022, "mean_absolute_difference_as_percent_of_the_mean_size": 13.3, "mean_absolute_difference_in_changes_between_members_as_percent_of_their_mean_size": 52.3}, "HSE06-D3 against r²SCAN+rVV10": {"on_each_member's_sign": {"agree": 5, "disagree": 0}, "on_each_pair's_order": {"agree": 5, "disagree": 0, "too_close_to_tell": 5}, "mean_difference": -0.026, "mean_absolute_difference_as_percent_of_the_mean_size": 9.1, "mean_absolute_difference_in_changes_between_members_as_percent_of_their_mean_size": 38.6}, "ωB97M-V against r²SCAN+rVV10": {"on_each_member's_sign": {"agree": 5, "disagree": 0}, "on_each_pair's_order": {"agree": 6, "disagree": 0, "too_close_to_tell": 4}, "mean_difference": -0.012, "mean_absolute_difference_as_percent_of_the_mean_size": 4.2, "mean_absolute_difference_in_changes_between_members_as_percent_of_their_mean_size": 11.4}}}]}